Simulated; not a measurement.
{"formula": "Ca2Ag6P5", "space_group": "I4/mmm", "property": "plasma frequency and Fermi velocity", "method": {"name": "r²SCAN", "program": "The DFT code and BoltzTraP2 26.3.1", "known_error": "In our tests on 28 metals, its plasma frequencies missed the measured ones by 13% in the median and were mostly too high, most of all in the magnets Fe and FeSn, at 1.7 and 2.6 times the measured."}, "notes": ["BoltzTraP2 interpolated the bands from 572 irreducible k-points. The sums over the Fermi surface are at 300 K, without spin–orbit coupling. The plasma frequency is Drude's, unscreened. All electrons are taken to have one mean free path λ, which isn't calculated. Correlations that make electrons heavier are left out."], "structure": {"cell": {"a": 4.227, "c": 27.632}, "sites": [["Ca", "4e", 0, 0, 0.1499], ["Ag", "4d", 0, 0.5, 0.25], ["Ag", "8g", 0, 0.5, 0.056], ["P", "2a", 0, 0, 0], ["P", "4e", 0, 0, 0.3061], ["P", "4e", 0, 0, 0.3858]], "relaxed_in": "r²SCAN", "starting_structure": "a guess, made by putting other elements into another crystal's structure, and relaxing or resizing it with learned potentials"}, "values": {"plasma_frequency_eV": 3.07, "rms_fermi_velocity_1e5_m_per_s": 6.27, "resistivity_times_mean_free_path_1e-16_ohm_m2": 34.0, "lowest_plasma_frequency_eV": 2.59, "highest_plasma_frequency_eV": 3.29, "resistivity_times_mean_free_path_along_best_axis_1e-16_ohm_m2": 30.5, "resistivity_times_mean_free_path_along_worst_axis_1e-16_ohm_m2": 44.4}, "ground_state": {"method": "r²SCAN", "program": "dft", "energy_above_hull_meV_per_atom": 117, "magnetic_order": "none"}, "notes_on_the_results": {"notes": ["The plasma frequency is 3.29 eV in the ab plane and 2.59 along c, with a root mean square of 3.07. On their own k-mesh, these sums have 0.17 states per eV and atom at the Fermi level.", "The resistivity times λ is 30.5 × 10⁻¹⁶ Ω m² in the ab plane and 44.4 along c, with a harmonic mean of 34.0."]}, "run_times": {"this_property": ["r²SCAN single point with band energies (13 atoms, 243 k-points, bands at 40 k-points): 15 s on 4 vCPUs (AMD EPYC).", "r²SCAN single point with band energies, 6 runs (13 atoms, 243 k-points): from 11 s (bands at 106 k-points) to 17 s (bands at 320 k-points) on 16 vCPUs (AMD EPYC), summing to 87 s.", "BoltzTraP2, band interpolation and Boltzmann transport, 4 runs (13 atoms, 6 bands): from 5 s (40 irreducible k-points) to 7 s (572 irreducible k-points) on 4 vCPUs (AMD EPYC), summing to 22 s.", "Together these used 26 vCPU-minutes."]}}